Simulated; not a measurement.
{"series": "On MnCl₂(10-14), one Mn atom takes one THF after another", "what_changes": "their number", "about": "These values are gathered from the members' own records, and the series may have further members that aren't given here. A pair of members is compared in the methods that have both. The methods disagree on it if two put it in opposite orders, each by more than any stated margin, and it's otherwise too close to tell if one is within that margin. Signs are counted likewise. A percentage is null where the mean size is within the margin. Agreement between methods doesn't show that they're right.", "quantities": [{"quantity": "the energy to take up the last ligand, in eV", "methods_and_checks": ["A model of a step in thermal atomic layer etching. Materials and reagents are varied systematically, so this pair needn't be a known or workable etch. Each value is the energy of its equation's right side less the left, so a large positive one is a very unfavourable step. What isn't in square brackets is a gas. Each gas is the one written molecule, though some would condense or form dimers, as those of Al and Ga do strongly. Plane-wave PAW DFT, with no zero-point terms. Learned potentials proposed the structures, r²SCAN+rVV10 converged them, and any other method is a single point on those. RPBE has no dispersion term, so can put a state that dispersion binds, as it does a large adsorbed molecule, far too high. This sort of step hasn't been checked against measurements on surfaces. With two or more ligands on the atom, one search alone can miss a far lower form. "], "members": [{"member": "1", "note": "[surface] + THF → [Mn with 1 THF]. THF is tetrahydrofuran.", "r²SCAN+rVV10": -1.05, "HSE06-D3(BJ)": -1.0, "rev-vdW-DF2": -0.92, "RPBE": -0.32, "ωB97M-V": -1.1}, {"member": "2", "note": "[Mn with 1 THF] + THF → [Mn with 2 THF]. THF is tetrahydrofuran. By a learned potential, the surface with 2 THF on its Mn atom is metastable by about 0.5 eV.", "r²SCAN+rVV10": -0.52, "HSE06-D3(BJ)": -0.44, "rev-vdW-DF2": -0.43, "RPBE": 0.55, "ωB97M-V": -0.6}], "agreement": {"margin": 0.03, "all methods but RPBE": {"on_each_member's_sign": {"agree": 2, "disagree": 0}, "on_each_pair's_order": {"agree": 1, "disagree": 0}}, "all methods": {"on_each_member's_sign": {"agree": 1, "disagree": 1}, "on_each_pair's_order": {"agree": 1, "disagree": 0}}, "HSE06-D3(BJ) against r²SCAN+rVV10": {"on_each_member's_sign": {"agree": 2, "disagree": 0}, "on_each_pair's_order": {"agree": 1, "disagree": 0}, "mean_difference": 0.065, "mean_absolute_difference_as_percent_of_the_mean_size": 8.3, "mean_absolute_difference_in_changes_between_members_as_percent_of_their_mean_size": 5.7}, "rev-vdW-DF2 against r²SCAN+rVV10": {"on_each_member's_sign": {"agree": 2, "disagree": 0}, "on_each_pair's_order": {"agree": 1, "disagree": 0}, "mean_difference": 0.11, "mean_absolute_difference_as_percent_of_the_mean_size": 14.0, "mean_absolute_difference_in_changes_between_members_as_percent_of_their_mean_size": 7.5}, "ωB97M-V against r²SCAN+rVV10": {"on_each_member's_sign": {"agree": 2, "disagree": 0}, "on_each_pair's_order": {"agree": 1, "disagree": 0}, "mean_difference": -0.065, "mean_absolute_difference_as_percent_of_the_mean_size": 8.3, "mean_absolute_difference_in_changes_between_members_as_percent_of_their_mean_size": 5.7}, "RPBE against r²SCAN+rVV10": {"on_each_member's_sign": {"agree": 1, "disagree": 1}, "on_each_pair's_order": {"agree": 1, "disagree": 0}, "mean_difference": 0.9, "mean_absolute_difference_as_percent_of_the_mean_size": 114.6, "mean_absolute_difference_in_changes_between_members_as_percent_of_their_mean_size": 64.2}}}, {"quantity": "the energy for the atom to leave with its ligands, in eV", "methods_and_checks": ["A model of a step in thermal atomic layer etching. Materials and reagents are varied systematically, so this pair needn't be a known or workable etch. Each value is the energy of its equation's right side less the left, so a large positive one is a very unfavourable step. What isn't in square brackets is a gas. Each gas is the one written molecule, though some would condense or form dimers, as those of Al and Ga do strongly. Plane-wave PAW DFT, with no zero-point terms. Learned potentials proposed the structures, r²SCAN+rVV10 converged them, and any other method is a single point on those. RPBE has no dispersion term, so can put a state that dispersion binds, as it does a large adsorbed molecule, far too high. This sort of step hasn't been checked against measurements on surfaces. With two or more ligands on the atom, one search alone can miss a far lower form. "], "members": [{"member": "1", "note": "[Mn with 1 THF] → [vacancy] + MnCl₂(THF).", "r²SCAN+rVV10": 2.81, "HSE06-D3(BJ)": 3.01, "rev-vdW-DF2": 2.32, "RPBE": 0.8, "ωB97M-V": 3.1}, {"member": "2", "note": "[Mn with 2 THF] → [vacancy] + MnCl₂(THF)₂. By a learned potential, the surface with 2 THF on its Mn atom is metastable by about 0.5 eV.", "r²SCAN+rVV10": 2.44, "HSE06-D3(BJ)": 2.62, "rev-vdW-DF2": 1.98, "RPBE": -0.05, "ωB97M-V": 2.76}], "agreement": {"margin": 0.03, "all methods but RPBE": {"on_each_member's_sign": {"agree": 2, "disagree": 0}, "on_each_pair's_order": {"agree": 1, "disagree": 0}}, "all methods": {"on_each_member's_sign": {"agree": 1, "disagree": 1}, "on_each_pair's_order": {"agree": 1, "disagree": 0}}, "HSE06-D3(BJ) against r²SCAN+rVV10": {"on_each_member's_sign": {"agree": 2, "disagree": 0}, "on_each_pair's_order": {"agree": 1, "disagree": 0}, "mean_difference": 0.19, "mean_absolute_difference_as_percent_of_the_mean_size": 7.2, "mean_absolute_difference_in_changes_between_members_as_percent_of_their_mean_size": 5.4}, "rev-vdW-DF2 against r²SCAN+rVV10": {"on_each_member's_sign": {"agree": 2, "disagree": 0}, "on_each_pair's_order": {"agree": 1, "disagree": 0}, "mean_difference": -0.475, "mean_absolute_difference_as_percent_of_the_mean_size": 18.1, "mean_absolute_difference_in_changes_between_members_as_percent_of_their_mean_size": 8.1}, "ωB97M-V against r²SCAN+rVV10": {"on_each_member's_sign": {"agree": 2, "disagree": 0}, "on_each_pair's_order": {"agree": 1, "disagree": 0}, "mean_difference": 0.305, "mean_absolute_difference_as_percent_of_the_mean_size": 11.6, "mean_absolute_difference_in_changes_between_members_as_percent_of_their_mean_size": 8.1}, "RPBE against r²SCAN+rVV10": {"on_each_member's_sign": {"agree": 1, "disagree": 1}, "on_each_pair's_order": {"agree": 1, "disagree": 0}, "mean_difference": -2.25, "mean_absolute_difference_as_percent_of_the_mean_size": 85.7, "mean_absolute_difference_in_changes_between_members_as_percent_of_their_mean_size": 129.7}}}, {"quantity": "the energy of the whole removal from this site, in eV", "methods_and_checks": ["A model of a step in thermal atomic layer etching. Materials and reagents are varied systematically, so this pair needn't be a known or workable etch. Each value is the energy of its equation's right side less the left, so a large positive one is a very unfavourable step. What isn't in square brackets is a gas. Each gas is the one written molecule, though some would condense or form dimers, as those of Al and Ga do strongly. Plane-wave PAW DFT, with no zero-point terms. Learned potentials proposed the structures, r²SCAN+rVV10 converged them, and any other method is a single point on those. RPBE has no dispersion term, so can put a state that dispersion binds, as it does a large adsorbed molecule, far too high. This sort of step hasn't been checked against measurements on surfaces. With two or more ligands on the atom, one search alone can miss a far lower form. "], "members": [{"member": "1", "note": "[surface] + THF → [vacancy] + MnCl₂(THF).", "r²SCAN+rVV10": 1.76, "HSE06-D3(BJ)": 2.01, "rev-vdW-DF2": 1.39, "RPBE": 0.48, "ωB97M-V": 2.0}, {"member": "2", "note": "[surface] + 2 THF → [vacancy] + MnCl₂(THF)₂.", "r²SCAN+rVV10": 0.86, "HSE06-D3(BJ)": 1.18, "rev-vdW-DF2": 0.63, "RPBE": 0.18, "ωB97M-V": 1.06}], "agreement": {"margin": 0.03, "all methods but RPBE": {"on_each_member's_sign": {"agree": 2, "disagree": 0}, "on_each_pair's_order": {"agree": 1, "disagree": 0}}, "all methods": {"on_each_member's_sign": {"agree": 2, "disagree": 0}, "on_each_pair's_order": {"agree": 1, "disagree": 0}}, "HSE06-D3(BJ) against r²SCAN+rVV10": {"on_each_member's_sign": {"agree": 2, "disagree": 0}, "on_each_pair's_order": {"agree": 1, "disagree": 0}, "mean_difference": 0.285, "mean_absolute_difference_as_percent_of_the_mean_size": 21.8, "mean_absolute_difference_in_changes_between_members_as_percent_of_their_mean_size": 7.8}, "rev-vdW-DF2 against r²SCAN+rVV10": {"on_each_member's_sign": {"agree": 2, "disagree": 0}, "on_each_pair's_order": {"agree": 1, "disagree": 0}, "mean_difference": -0.3, "mean_absolute_difference_as_percent_of_the_mean_size": 22.9, "mean_absolute_difference_in_changes_between_members_as_percent_of_their_mean_size": 15.6}, "ωB97M-V against r²SCAN+rVV10": {"on_each_member's_sign": {"agree": 2, "disagree": 0}, "on_each_pair's_order": {"agree": 1, "disagree": 0}, "mean_difference": 0.22, "mean_absolute_difference_as_percent_of_the_mean_size": 16.8, "mean_absolute_difference_in_changes_between_members_as_percent_of_their_mean_size": 4.4}, "RPBE against r²SCAN+rVV10": {"on_each_member's_sign": {"agree": 2, "disagree": 0}, "on_each_pair's_order": {"agree": 1, "disagree": 0}, "mean_difference": -0.98, "mean_absolute_difference_as_percent_of_the_mean_size": 74.8, "mean_absolute_difference_in_changes_between_members_as_percent_of_their_mean_size": 66.7}}}, {"quantity": "the energy of the whole removal from the bulk crystal, in eV", "methods_and_checks": ["A model of a step in thermal atomic layer etching. Materials and reagents are varied systematically, so this pair needn't be a known or workable etch. Each value is the energy of its equation's right side less the left, so a large positive one is a very unfavourable step. What isn't in square brackets is a gas. Each gas is the one written molecule, though some would condense or form dimers, as those of Al and Ga do strongly. Plane-wave PAW DFT, with no zero-point terms. Learned potentials proposed the structures, r²SCAN+rVV10 converged them, and any other method is a single point on those. RPBE has no dispersion term, so can put a state that dispersion binds, as it does a large adsorbed molecule, far too high. This sort of step hasn't been checked against measurements on surfaces. With two or more ligands on the atom, one search alone can miss a far lower form. "], "members": [{"member": "1", "note": "[Mn's share of the crystal] + THF → MnCl₂(THF).", "r²SCAN+rVV10": 1.24, "HSE06-D3(BJ)": 1.41, "rev-vdW-DF2": 0.98, "RPBE": 0.27, "ωB97M-V": 1.38}, {"member": "2", "note": "[Mn's share of the crystal] + 2 THF → MnCl₂(THF)₂.", "r²SCAN+rVV10": 0.34, "HSE06-D3(BJ)": 0.58, "rev-vdW-DF2": 0.22, "RPBE": -0.03, "ωB97M-V": 0.44}], "agreement": {"margin": 0.03, "all methods but RPBE": {"on_each_member's_sign": {"agree": 2, "disagree": 0}, "on_each_pair's_order": {"agree": 1, "disagree": 0}}, "all methods": {"on_each_member's_sign": {"agree": 1, "disagree": 0, "too_close_to_tell": 1}, "on_each_pair's_order": {"agree": 1, "disagree": 0}}, "HSE06-D3(BJ) against r²SCAN+rVV10": {"on_each_member's_sign": {"agree": 2, "disagree": 0}, "on_each_pair's_order": {"agree": 1, "disagree": 0}, "mean_difference": 0.205, "mean_absolute_difference_as_percent_of_the_mean_size": 25.9, "mean_absolute_difference_in_changes_between_members_as_percent_of_their_mean_size": 7.8}, "rev-vdW-DF2 against r²SCAN+rVV10": {"on_each_member's_sign": {"agree": 2, "disagree": 0}, "on_each_pair's_order": {"agree": 1, "disagree": 0}, "mean_difference": -0.19, "mean_absolute_difference_as_percent_of_the_mean_size": 24.1, "mean_absolute_difference_in_changes_between_members_as_percent_of_their_mean_size": 15.6}, "ωB97M-V against r²SCAN+rVV10": {"on_each_member's_sign": {"agree": 2, "disagree": 0}, "on_each_pair's_order": {"agree": 1, "disagree": 0}, "mean_difference": 0.12, "mean_absolute_difference_as_percent_of_the_mean_size": 15.2, "mean_absolute_difference_in_changes_between_members_as_percent_of_their_mean_size": 4.4}, "RPBE against r²SCAN+rVV10": {"on_each_member's_sign": {"agree": 1, "disagree": 0, "too_close_to_tell": 1}, "on_each_pair's_order": {"agree": 1, "disagree": 0}, "mean_difference": -0.67, "mean_absolute_difference_as_percent_of_the_mean_size": 84.8, "mean_absolute_difference_in_changes_between_members_as_percent_of_their_mean_size": 66.7}}}]}